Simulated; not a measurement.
{"formula": "Li4IrO5", "space_group": "P-1", "property": "magnetic ground state among collinear orders", "method": {"name": "r²SCAN", "program": "dft", "known_error": "On insulators without a U in our tests, it told rightly whether a magnet has a net moment or is an antiferromagnet in 124 of 135, missed measured ordered moments by 0.4 μB on average, and gave an order to 9 of 22 that really have none."}, "notes": ["The moments are spins alone, and a site's is that within a sphere whose radius is about 0.4 of its atom's shortest bond. That holds only a third to three quarters of a 4d or 5d ion's spin.", "A label such as O1 counts that element's sites, in the structure's order.", "The values with spin–orbit coupling rest on a further run, with no atom moved and the spins started along c. All the others leave it out.", "With spin–orbit coupling a gap in r²SCAN is usually too narrow, so it needn't be nearer the real one than the gap without.", "The magnetic orders were compared without spin–orbit coupling, which is strong on Ir, and can change which is lowest."], "caution": "Some of these results are doubtful; see the notes after them.", "values": {"magnetic_order": "antiferromagnetic", "kind_of_order_is_decided_in_this_method": true, "net_moment_μB_per_formula_unit": 0.0, "site_moments_μB": {"Ir": [1.06, -1.06], "O1": [0.23, -0.23], "O2": [0.25, -0.25], "O3": [0.23, -0.23], "O5": [0.27, -0.27]}, "with_spin_orbit": {"sizes_of_spin_moments_μB": {"Ir": 1.0, "O": {"from": 0.01, "to": 0.26}}}, "without_it_on_the_same_k_points": {"sizes_of_spin_moments_μB": {"Ir": 1.06, "O": {"from": 0.0, "to": 0.27}}}, "list_of_orders": [{"order": "spins opposed in none of the Ir–Ir pairs at 3.09 Å, all at 4.91 Å and none at 4.93 Å", "energy_meV_per_magnetic_atom": -31}, {"order": "spins opposed in half of the Ir–Ir pairs at 3.09 Å, all at 4.91 Å and half at 4.93 Å", "energy_meV_per_magnetic_atom": -29}, {"order": "spins opposed in half of the Ir–Ir pairs at 3.09 Å, half at 4.91 Å and all at 4.93 Å", "energy_meV_per_magnetic_atom": -29}, {"order": "spins opposed in all of the Ir–Ir pairs at 3.09 Å, all at 4.91 Å and none at 4.93 Å", "energy_meV_per_magnetic_atom": -29}, {"order": "the ground state's order (spins opposed in all of the Ir–Ir pairs at 3.09 Å, none at 4.91 Å and all at 4.93 Å)", "energy_meV_per_magnetic_atom": -28}, {"order": "parallel spins", "energy_meV_per_magnetic_atom": 0}]}, "structure": {"cell": {"a": 5.036, "b": 5.068, "c": 7.695, "alpha": 108.48, "beta": 101.61, "gamma": 101.18}, "sites": [["Li", "1a", 0, 0, 0], ["Li", "1f", 0.5, 0, 0.5], ["Li", "2i", 0.0753, 0.1964, 0.6923], ["Li", "2i", 0.1976, 0.3928, 0.3949], ["Li", "2i", 0.28, 0.5994, 0.1016], ["Ir", "2i", 0.3928, 0.788, 0.7869], ["O", "2i", 0.0694, 0.6062, 0.8451], ["O", "2i", 0.1644, 0.8093, 0.5678], ["O", "2i", 0.2741, 0.011, 0.2515], ["O", "2i", 0.3689, 0.1759, 0.9573], ["O", "2i", 0.4478, 0.428, 0.6633]], "relaxed_in": "r²SCAN", "starting_structure": "a guess, made by putting other elements into another crystal's structure, and relaxing or resizing it with learned potentials"}, "ground_state": {"method": "r²SCAN", "program": "dft", "energy_above_hull_meV_per_atom": 0}, "notes_on_the_results": {"notes": ["By their coarse meshes of k-points, the list's energies can be several meV off.", "Spins are opposed in all of the Ir–Ir pairs at 3.12 Å. The spins form alternating (102) layers, 2.5 Å apart.", "This is the lowest state found from 19 collinear starts. The list's distances and energies, per Ir, are from rougher runs with fewer k-points, on the structure relaxed from parallel spins. With the two compared states relaxed and with the full k-points, this state lies 34 meV per Ir below parallel spins. The order that is lowest in the list has no final run to set against this one, so the pattern of the opposed spins is in doubt. The list leaves out further states, from −28 up.", "Without a U, the gap in r²SCAN of a compound with moments on an open d shell can be several times too narrow."]}}